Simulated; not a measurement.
{"formula": "Zr5Si3Bi", "space_group": "P6_3/mcm", "property": "plasma frequency and Fermi velocity", "method": {"name": "r²SCAN", "program": "The DFT code and BoltzTraP2 26.3.1", "known_error": "In our tests on 28 metals, its plasma frequencies missed the measured ones by 13% in the median and were mostly too high, most of all in the magnets Fe and FeSn, at 1.7 and 2.6 times the measured."}, "notes": ["BoltzTraP2 interpolated the bands from 360 irreducible k-points. The sums over the Fermi surface are at 300 K, without spin–orbit coupling. The plasma frequency is Drude's, unscreened. All electrons are taken to have one mean free path λ, which isn't calculated. Correlations that make electrons heavier are left out."], "caution": "The crystal's structure or ground state is in some doubt; see the notes after the results.", "values": {"plasma_frequency_eV": 2.64, "rms_fermi_velocity_1e5_m_per_s": 3.71, "resistivity_times_mean_free_path_1e-16_ohm_m2": 29.1, "lowest_plasma_frequency_eV": 2.11, "highest_plasma_frequency_eV": 3.47, "resistivity_times_mean_free_path_along_best_axis_1e-16_ohm_m2": 18.6, "resistivity_times_mean_free_path_along_worst_axis_1e-16_ohm_m2": 40.5}, "structure": {"cell": {"a": 8.42, "c": 5.848}, "sites": [["Zr", "4d", "1/3", "2/3", 0], ["Zr", "6g", 0.2949, 0, 0.25], ["Si", "6g", 0.6132, 0, 0.25], ["Bi", "2b", 0, 0, 0]], "relaxed_in": "r²SCAN", "starting_structure": "a guess, made by putting other elements into a known structure and scaling its cell"}, "ground_state": {"method": "r²SCAN", "program": "dft", "energy_above_hull_meV_per_atom": 254, "magnetic_order": "none"}, "notes_on_the_results": {"notes": ["The plasma frequency is 2.11 eV in the ab plane and 3.47 along c, with a root mean square of 2.64. On their own k-mesh, these sums have 0.39 states per eV and atom at the Fermi level.", "The resistivity times λ is 40.5 × 10⁻¹⁶ Ω m² in the ab plane and 18.6 along c, with a harmonic mean of 29.1.", "The remaining notes are on the crystal's structure and ground state.", "The crystal's relaxation moved far from the starting structure."]}, "run_times": {"this_property": ["r²SCAN single point with band energies, 7 runs (18 atoms, 175 k-points): from 10 s (bands at 35 k-points) to 88 s (bands at 320 k-points) on 16 vCPUs, summing to 4.2 min.", "BoltzTraP2, band interpolation and Boltzmann transport, 4 runs (18 atoms, 7 bands): from 3 s (35 irreducible k-points) to 3 s (360 irreducible k-points) on 4 vCPUs (AMD EPYC), summing to 12 s.", "Together these used 69 vCPU-minutes."]}}